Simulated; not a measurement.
{"formula": "LaB2C", "space_group": "Pbam", "property": "Bader charges", "method": {"name": "r²SCAN, with Bader's analysis of the density", "program": "our DFT code", "known_error": "In our tests on over 100 crystals, our DFT code's and VASP's mean charges of an element differed by 0.01 e in the median, and by about 0.3 e at most, in perchlorates, where our DFT code's match a calculation with all the electrons."}, "notes": ["Sites are numbered by element in the order of the structure's list, and are given only where an element's atoms differ by 0.05 e or more.", "A Bader charge is not an oxidation state: in a salt it's usually smaller, and in an alloy it also counts how the atoms share the space.", "Our own script averages the atoms' charges, and gives any maximum of the density on a bond between two like atoms of a non-metal or metalloid to those atoms.", "Electrons between the atoms, as in an electride, count as an atom's unless the density has a maximum there."], "structure": {"cell": {"a": 6.816, "b": 6.901, "c": 4.194}, "sites": [["La", "4g", 0.1773, 0.1979, 0], ["B", "4h", 0.0978, 0.9045, 0.5], ["B", "4h", 0.1497, 0.4707, 0.5], ["C", "4h", 0.045, 0.6777, 0.5]], "relaxed_in": "r²SCAN", "starting_structure": "a guess, made by putting other elements into another crystal's structure, and relaxing or resizing it with learned potentials"}, "values": {"mean_charges_e": {"La": 1.5, "B": 0.47, "C": -2.45}, "charges_of_unlike_sites_e": {"B1": 0.16, "B2": 0.78}, "mean_basin_volumes_Å3": {"La": 19.8, "B": 7.6, "C": 14.3}}, "ground_state": {"method": "r²SCAN", "program": "our DFT code", "energy_above_hull_meV_per_atom": 77, "magnetic_order": "none"}, "notes_on_the_results": {"notes": ["The remaining notes are on the crystal's structure and ground state.", "Another structure of this formula, one built by analogy with a form of CeB₂C, in space group R-3m, lies 55 meV per atom below the crystal."]}, "run_times": {"this_property": ["Our DFT code, r²SCAN single point with Bader charges (16 atoms, 450 k-points): 14 s on 16 vCPUs (Intel Xeon)."]}}